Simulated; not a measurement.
{"property": "nucleation of a metal on a surface: a small cluster, flat against heaped", "metal": "Sn", "atoms": 2, "substrate": "Cu(111)", "series": ["Sn clusters on Cu(111), by the number of atoms", "Clusters of 2 atoms on Cu(111), by the metal", "Clusters of 2 Sn atoms, by the substrate"], "slab": "The slab was cut from the bulk crystal, and its lowest 32 atoms are held. Its cell has 64 atoms.", "method": "Plane-wave PAW DFT, with a dipole correction, a 3×3 k-mesh and 0.15 eV of Gaussian smearing, from which the energies are extrapolated to none. r²SCAN+rVV10 (cutoff 450 eV) chose the structures. RPBE (420 eV) and PBEsol (420 eV) relaxed those again wherever they give a value, with no wider search. Each of these has its own lattice constant. In the DFT code each final energy had a search for lower electronic states with collinear spins, which doesn't try every magnetic order. There is no spin–orbit, zero-point or thermal term, and no vibrations were calculated. The free atom is in each method's lowest state, which needn't be the real atom's.", "search": "The learned potentials PET-MAD-S v1.6.0 and PET-OMat-S v1.0.0 (with D3) relaxed 200 random, grown and altered starts, and any that split or came within 4.3 Å of its periodic image was dropped. r²SCAN+rVV10 at 450 eV on a 2×2 k-mesh shifted off Γ began to relax 7 of their low structures, and went on with 4, of which 2 had the full settings. A potential also chose some of the relaxations' steps, but every structure here ends on DFT's own forces (at most 0.06 eV/Å, or 0.08 in the other relaxed methods).", "definitions": "A cluster is heaped if an atom sits on top of others, or stands over 1.2 Å above one and clearly further from the slab, so an upright one counts. Any other is called flat, and can be tilted, puckered or even three-dimensional. Either may be a saddle. One under which a bond of the slab has parted counts apart, as reacted. Reactions, alloying and defects weren't searched for. But for their difference, the energies are of the lower of flat and heaped, and a positive binding is a gain.", "known_errors": "This method missed our own marks against measurements. In r²SCAN+rVV10, dimers' binding on metals had a median error of 47% (0.09 eV; always guessing the measured median gives 34%), too strong in 6 of 14, with the right sign in 10 of 11 changes over 0.1 eV. Lone atoms' binding, nearly all on metals, had a median error of 26% (0.53 eV; always guessing the measured median gives 15%), too strong in 21 of 26, with the right sign in 48 of 62 changes over 0.1 eV. Whether the flat cluster of six is the lower gave the observed wetting in 50 of 59 pairs, and wrongly said 'wets' in 9 and 'does not wet' in 0, while guessing that metals alone are wetted gets 50. No nitride, silica or passivated face was among these. A search of twice the effort from another seed, on 25 random pairs of this sort, ended over 0.1 eV lower for 8 of 129 structures and as much higher for 1 (by at most 1.2 eV, or 11% of that one's binding against free atoms). It found 6 forms that the first hadn't, and missed 3. With a denser mesh (and a metal one layer thicker) or a wider sheet, the binding per atom of 12 clusters of four against free atoms moved by at most 0.09 eV (2%). Heaped less flat moved by at most 0.11 eV (10% of its mean size), but for one case whose new search missed the lowest heap, by 2.0 eV.", "doubts": ["Some of these results are doubtful; see the notes after them."], "energies_eV": {"binding per atom, against lone adatoms": {"r²SCAN+rVV10": 0.18, "RPBE": 0.17, "PBEsol": 0.19}, "binding of the last atom, against a lone adatom": {"r²SCAN+rVV10": 0.35, "RPBE": 0.33, "PBEsol": 0.37}, "binding per atom, against free atoms": {"r²SCAN+rVV10": 3.79, "RPBE": 3.0, "PBEsol": 3.89}}, "agreement_on_the_sign": {"binding per atom, against lone adatoms": "all 3 methods agree"}, "forms_not_found": {"heaped": "The potentials' search gave no heaped structure, so DFT tried none."}, "structures_in_r²SCAN+rVV10": {"surface_cell_ang": [[10.07, 0.0], [5.04, 8.72]], "flat": {"shape": "a line", "raised_atoms": 0, "distances_between_neighbours_ang": [2.93], "each_atom's_nearest_in_the_slab_ang": ["Cu 2.56, Cu 2.66, Cu 2.71", "Cu 2.56, Cu 2.66, Cu 2.72"], "heights_over_the_clean_slab's_highest_atom_but_H_ang": [2.18, 2.18], "largest_move_of_a_slab_atom_but_H_ang": 0.06, "bader_charge_e": 0.49, "atoms'_Hirshfeld_moments_muB": [0.0, 0.0], "moment_of_the_cell_muB": 0.0, "work_function_eV": 4.62, "binding_within_the_cluster_lifted_off_and_frozen_eV": 2.46, "binding_of_that_frozen_cluster_to_the_slab_eV": 5.12, "distance_to_its_periodic_image_ang": 7.1, "atoms_from_its_middle_ang": ["Sn 0.74 -1.27 0.00", "Sn -0.74 1.27 0.00"], "nearest_slab_atoms_ang": ["Cu -0.67 2.57 -2.20", "Cu 1.90 -1.88 -2.20", "Cu -1.95 0.31 -2.16", "Cu -0.70 -1.86 -2.16", "Cu 0.62 0.35 -2.17"]}}, "lone_adatom": {"binding_against_the_free_atom_eV": {"r²SCAN+rVV10": 3.61, "RPBE": 2.83, "PBEsol": 3.71}, "in_r²SCAN+rVV10": {"each_atom's_nearest_in_the_slab_ang": ["Cu 2.58, Cu 2.58, Cu 2.58"], "heights_over_the_clean_slab's_highest_atom_but_H_ang": [2.09], "largest_move_of_a_slab_atom_but_H_ang": 0.06, "bader_charge_e": 0.37, "atoms'_Hirshfeld_moments_muB": [0.0], "moment_of_the_cell_muB": 0.0, "work_function_eV": 4.68}}, "free_atom's_unpaired_electrons": {"r²SCAN+rVV10": 2.0, "RPBE": 2.0, "PBEsol": 2.0}, "clean_slab_in_r²SCAN+rVV10": {"work_function_eV": 4.93}, "notes_on_the_results": {"doubts": ["The program questioned the state or energy of the free atom in PBEsol (fractionally_occupied_shell)."]}, "run_times": ["search for a cluster's structures on the learned potential PET-MAD-S v1.6.0, 2 runs (65 to 66 atoms): 85 to 214 s each on 8 vCPUs (Intel Xeon).", "search for a cluster's structures on the learned potential PET-OMat-S v1.0.0, 2 runs (65 to 66 atoms): 50 to 118 s each on 8 vCPUs (Intel Xeon).", "r²SCAN+rVV10 points of a first look at a cluster (first steps chosen on PET-MAD-S v1.6.0, corrected to them), in the DFT code, 5 runs (65 to 66 atoms): 59 to 123 s each on 8 vCPUs (AMD EPYC, AMD EPYC 9755, Intel Xeon).", "r²SCAN+rVV10 points of a first look at a cluster (first steps chosen on PET-OMat-S v1.0.0, corrected to them), in the DFT code, 5 runs (65 to 66 atoms): 58 to 156 s each on 8 vCPUs (AMD EPYC, AMD EPYC 9755, Intel Xeon).", "r²SCAN+rVV10 points that relax a cluster, with the search for lower states (first steps chosen on PET-OMat-S v1.0.0, corrected to them), in the DFT code, 2 runs (66 atoms): 424 to 625 s each on 16 vCPUs (AMD EPYC, Intel Xeon).", "RPBE points that relax a cluster, with the search for lower states (first steps chosen on PET-OMat-S v1.0.0, corrected to them), in the DFT code (66 atoms): 469 s on 16 vCPUs (Intel Xeon Platinum 8488C).", "PBEsol points that relax a cluster, with the search for lower states (first steps chosen on PET-OMat-S v1.0.0, corrected to them), in the DFT code (66 atoms): 300 s on 16 vCPUs (Intel Xeon 6975P-C).", "r²SCAN+rVV10 single points of a cluster lifted off its slab, with the search for lower states, in the DFT code (2 atoms): 51 s on 8 vCPUs (AMD EPYC 9755).", "r²SCAN+rVV10 relaxation of a bulk metal in the DFT code (1 atoms): 8 s on 8 vCPUs (AMD EPYC).", "r²SCAN+rVV10 relaxation of a clean slab (64 atoms): 299 s on 16 vCPUs (AMD EPYC).", "test of whether clusters break a slab's bonds, on the learned potential PET-MAD-S v1.6.0 (68 atoms): 69 s on 4 vCPUs (Intel Xeon).", "test of whether clusters break a slab's bonds, on the learned potential PET-OMat-S v1.0.0 (68 atoms): 44 s on 4 vCPUs (Intel Xeon).", "r²SCAN+rVV10 points that relax a cluster, with the search for lower states (first steps chosen on PET-MAD-S v1.6.0, corrected to them), in the DFT code, 2 runs (65 atoms): 362 to 994 s each on 16 vCPUs (AMD EPYC 9755, AMD EPYC 9R45).", "RPBE relaxation of a bulk metal in the DFT code (1 atoms): 6 s on 8 vCPUs (AMD EPYC).", "RPBE relaxation of a clean slab, 2 runs (64 atoms): 15 to 170 s each on 16 vCPUs (AMD EPYC).", "RPBE points that relax a cluster, with the search for lower states (first steps chosen on PET-MAD-S v1.6.0, corrected to them), in the DFT code (65 atoms): 188 s on 16 vCPUs (AMD EPYC).", "PBEsol relaxation of a bulk metal in the DFT code (1 atoms): 7 s on 8 vCPUs (AMD EPYC).", "PBEsol relaxation of a clean slab, 2 runs (64 atoms): 14 to 159 s each on 16 vCPUs (AMD EPYC).", "PBEsol points that relax a cluster, with the search for lower states (first steps chosen on PET-MAD-S v1.6.0, corrected to them), in the DFT code (65 atoms): 267 s on 16 vCPUs (Intel Xeon).", "r²SCAN+rVV10 single point of a clean slab, with the search for lower states, in the DFT code (64 atoms): 285 s on 16 vCPUs (AMD EPYC).", "r²SCAN+rVV10 states of a free atom in the DFT code (1 atoms): 148 s on 8 vCPUs (AMD EPYC).", "RPBE single point of a clean slab, with the search for lower states, in the DFT code (64 atoms): 152 s on 16 vCPUs (AMD EPYC).", "RPBE states of a free atom in the DFT code (1 atoms): 39 s on 8 vCPUs (AMD EPYC).", "PBEsol single point of a clean slab, with the search for lower states, in the DFT code (64 atoms): 147 s on 16 vCPUs (AMD EPYC).", "PBEsol states of a free atom in the DFT code (1 atoms): 70 s on 8 vCPUs (AMD EPYC)."]}